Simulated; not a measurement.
{"reaction": "Si(CH3)2(N(CH3)2)2 + Si(O)(OSiH3)3 → Si(CH2)(CH3)(N(CH3)2)2 + Si(OH)(OSiH3)3", "site": "Si(O)(OSiH3)3 stands for a non-bridging oxygen, which is an Si–O radical. The surface is silica.", "what": "Abstraction. It breaks C–H, and makes O–H.", "about": "In area-selective deposition, unwanted growth often starts at a few sites or flaws of the surface that should stay bare. This is one first reaction at such a site, of a precursor, a fragment of one, an inhibitor, a co-reactant or a by-product. The second reactant is a small molecule that stands for one site of a surface, and its other groups only cap the bonds that would go on into the solid. It's free in the gas, so it lacks the solid's stiffness, crowding and neighbouring sites, and a cap that bends round and binds can set a value or a trend. Each molecule is taken as a monomer, though some dimerise, as many of Al's do. The entropies and rates are those of two free molecules, so they don't give a chance of sticking to a surface. The reaction was listed by rule, so the same pair may react faster in another way, and its molecules may never have been made. A complex may be held by a cap, and needn't be the lowest. Formulas show which atoms were joined at the start, and no multiple bonds.", "method": {"program": "PySCF 2.15.1, in Gaussian basis sets with density fitting. Elements beyond Kr have scalar-relativistic core potentials, and lighter ones no relativity.", "search": "The learned potential OrbMol-v2 searched each molecule's shapes, conformers and spins. It sought the path from random guesses with the bonds half made, and by drawing the free molecules together, and followed each saddle down on both sides. Isomers of one complex are taken to interconvert freely.", "structures": "The lowest few forms of each molecule and the lowest path's saddles were relaxed in ωB97X-D3(BJ), in def2-TZVP with def2-SVP on C and H. So were that path's intermediates, and the reactants' complex and the deepest one where the potential binds them by over 34 kJ/mol, in one whole spin. That functional also gave the harmonic vibrations (by finite differences), the dipoles, the Mayer bond orders and the Hirshfeld charges, whose free atoms are spherical, spin-restricted Hartree–Fock ones.", "energies": "Single points on those structures in def2-TZVPD, with no counterpoise correction. ωB97M-V is the main method, and each molecule has the spin that is lowest in it. Open shells are unrestricted, and so is a singlet saddle, pair's complex or molecule with a partly filled d shell, where ωB97X-D3(BJ) finds that lower. Those states were tested for stability only in that functional, from which the others start. The d⁰ molecules of Cr, Ru and Os were tested too, unless a doubt says otherwise, but are taken as open shells only where all four functionals prefer that by 8 kJ/mol or more, since exact exchange favours it. Other singlet molecules are restricted and untested. r²SCAN has no exact exchange, and usually puts barriers too low. Spin–orbit coupling is left out, but for the levels of free O, OH and halogen atoms, which are from separate first-order PBE0 runs in our DFT code.", "thermal_terms": "Ideal gases at 1 bar, of rigid rotors with unscaled harmonic vibrations, each in one conformer. The entropy of modes under about 100 cm⁻¹ is damped by Grimme's formula. All the methods share these terms.", "rates": "Transition-state theory from the free reactants over each saddle, with Eckart's tunnelling. That is in series with their meeting, as hard spheres 5 Å across, and with the products' parting, by detailed balance with such a meeting (or for a single product, with its falling apart at kT/h). They're forward rates, in the limit of high pressure, with any complex in a steady state. An error of 10 kJ/mol changes one eightfold at 300 °C. The shared entropies' error can be tenfold too, and isn't in the spread."}, "known_errors": ["Against measurements on small molecules, ωB97M-V missed three of our five marks. Its reaction enthalpies are off by 7 kJ/mol on average (8%) in 27 cases with no transition metal, which passed, and by 20 (24%) in 14 with one, which missed. Its 16 rates of abstraction are off threefold on average, which passed. Its 12 other rates are off twentyfold, and their changes between like cases by 106%, which missed. The worst are its only two of transition metals: Ti(NMe2)4 with NH3 is ten million times too slow, for no known reason, and Fe(CO)4 with H2, which changes spin, 20,000 times too fast. Its 20 activation energies are off by 7 kJ/mol (42%), which missed. In that order CCSD(T), which lacks that Ti case, is off by 6%, 16%, elevenfold, eightfold and 21%. Four more cases have no calculated rate. Nearly all the rates are of silanes and germanes, and none is of Mo, W, Ru, Rh or Ir, nor of an exchange between centres, a silylation, an addition to an oxo or a transfer of O.", "In 47 random cases with a rate, most of them small, a separate search from other random starts gave one over ten times higher in 1 (2%), by 300,000 times, and over ten times lower in 2.", "DFT refines only the potential's lowest saddle for a stage, unless that fails. ", "No site's model was checked against a measurement on a surface. So a small difference between two sites may be chance."], "molecules": {"Si(CH3)2(N(CH3)2)2": {"spin": "singlet", "reacting_bonds": ["C–H 1.10 Å, order 0.92"], "charges_e": ["C -0.24"], "dipole_D": 0.1, "symmetry_number": 2}, "Si(O)(OSiH3)3": {"spin": "doublet", "dipole_D": 1.33, "symmetry_number": 1}, "Si(CH2)(CH3)(N(CH3)2)2": {"spin": "doublet", "dipole_D": 0.15, "symmetry_number": 1}, "Si(OH)(OSiH3)3": {"spin": "singlet", "reacting_bonds": ["O–H 0.96 Å, order 0.93"], "charges_e": ["O -0.31"], "dipole_D": 0.85, "symmetry_number": 1}}, "reaction_enthalpy_at_298_K_kJ_mol": {"ωB97M-V": -85.0, "PW6B95-D3(BJ)": -81.6, "PBE0-D3(BJ)": -85.4, "r²SCAN-D4": -89.0, "range": "7.4 kJ/mol, 9% of their mean size", "signs": "agree"}, "of_which_zero_point_kJ_mol": -4.4, "reaction_entropy_at_298_K_J_mol_K": 2.5, "ωB97M-V_reaction_free_energy_at_1_bar_kJ_mol": {"100 °C": -86.3, "200 °C": -87.3, "300 °C": -88.6, "400 °C": -90.1}, "paths": [{"whole_spin": "doublet", "tries": 212, "path": "The lowest found. A lower one may exist.", "stages": [{"saddle_between": "the reactants' complex and the products' complex, by descents on the potential, whose saddle is like this one", "imaginary_mode_cm-1": "264i", "enthalpy_over_the_free_reactants_at_298_K_kJ_mol": {"ωB97M-V": -25.4, "PW6B95-D3(BJ)": -40.5, "PBE0-D3(BJ)": -41.2, "r²SCAN-D4": -59.8, "range": "34.4 kJ/mol, 82% of their mean size", "signs": "agree"}, "of_which_zero_point_kJ_mol": 0.1, "entropy_at_298_K_J_mol_K": -235.5, "parting": ["C–H 1.15 Å, order 0.79"], "forming": ["O–H 1.51 Å, order 0.17"], "charge_on_the_first_reactants_atoms_e": 0.14, "spin_on_them": 0.27, "structure_Å": "C 0.00 0.00 0.00; H 0.63 0.70 -0.58; H -0.22 -0.86 -0.65; H 0.61 -0.36 0.85; N -1.23 0.64 0.43; C -1.00 1.80 1.27; H -0.38 2.55 0.74; H -1.95 2.29 1.53; H -0.48 1.54 2.21; Si -2.71 -0.25 0.34; C -2.67 -1.69 1.55; H -1.69 -2.20 1.59; H -2.96 -1.39 2.57; H -3.40 -2.53 1.23; C -4.09 0.92 0.79; H -4.11 1.81 0.13; H -5.06 0.41 0.70; H -3.99 1.27 1.83; N -2.91 -0.91 -1.24; C -2.87 0.02 -2.35; H -3.50 -0.33 -3.19; H -1.84 0.16 -2.74; H -3.24 1.01 -2.05; C -2.45 -2.24 -1.62; H -3.07 -2.64 -2.44; H -1.40 -2.23 -1.98; H -2.52 -2.94 -0.78; O -4.35 -3.67 0.97; Si -5.81 -2.92 1.13; O -5.97 -2.30 2.61; Si -6.34 -0.90 3.39; H -7.17 -1.23 4.58; H -7.08 0.02 2.50; H -5.08 -0.25 3.84; O -6.03 -1.73 0.06; Si -6.17 -1.44 -1.55; H -5.32 -2.35 -2.35; H -7.59 -1.66 -1.93; H -5.83 -0.02 -1.81; O -6.89 -4.10 0.87; Si -7.17 -5.63 1.41; H -6.65 -5.78 2.80; H -6.50 -6.61 0.52; H -8.63 -5.86 1.39"}], "lowest_complexes_found": [{"what": "the products' complex", "enthalpy_over_the_free_reactants_at_298_K_kJ_mol": {"ωB97M-V": -135.7, "PW6B95-D3(BJ)": -130.1, "PBE0-D3(BJ)": -138.4, "r²SCAN-D4": -140.3, "range": "10.2 kJ/mol, 7% of their mean size", "signs": "agree"}, "entropy_at_298_K_J_mol_K": -218.5, "parting": ["C–H 3.22 Å, order 0.00"], "forming": ["O–H 1.00 Å, order 0.85"], "charge_on_the_first_reactants_atoms_e": 0.31, "spin_on_them": 0.97}]}], "rates": {"°C": [100, 200, 300, 400], "log10_rate_constant_cm3_per_molecule_and_s": {"ωB97M-V": [-15.2, -15.7, -16.0, -16.2], "PW6B95-D3(BJ)": [-13.0, -14.1, -14.7, -15.1], "PBE0-D3(BJ)": [-13.0, -14.0, -14.6, -15.0], "r²SCAN-D4": [-10.4, -11.9, -12.9, -13.6], "range": [4.8, 3.8, 3.1, 2.6]}, "ωB97M-V_log10_chance_per_collision": [-5.6, -6.2, -6.5, -6.8], "ωB97M-V_limited_at_300_°C_by": "a saddle", "ωB97M-V_tunnelling_factor_at_the_highest_saddle": [1.0, 1.0, 1.0, 1.0]}, "doubts": ["Some of these results are doubtful; see the notes after them."], "notes_on_the_results": {"doubts": ["Its highest saddle lies below the free reactants in electronic energy, where transition-state theory overstates the rate. No barrier was sought on the way into the complex before it."]}, "run_times": ["search over shapes, conformers and spins, with the learned potential OrbMol-v2, 2 runs (26 to 27 atoms): 93 to 131 s each on 16 vCPUs (AMD EPYC).", "ωB97X-D3(BJ) relaxations and vibrations, and single points in four functionals, in PySCF, 2 runs (26 to 27 atoms): 2,065 to 3,963 s each on 8 vCPUs (AMD EPYC).", "search over shapes, conformers and spins, with the learned potential OrbMol-v2, 2 runs (17 to 18 atoms): 46 to 70 s each on 4 vCPUs (AMD EPYC, Intel Xeon).", "ωB97X-D3(BJ) relaxations and vibrations, and single points in four functionals, in PySCF, 2 runs (17 to 18 atoms): 841 to 2,027 s each on 16 vCPUs (AMD EPYC, Intel Xeon).", "search for a reaction's path, with the learned potential OrbMol-v2 (44 atoms): 2,345 s on 16 vCPUs (AMD EPYC).", "ωB97X-D3(BJ) saddle search and vibrations, and single points in four functionals, in PySCF (44 atoms): 22,869 s on 32 vCPUs (Intel Xeon).", "ωB97X-D3(BJ) relaxation of a complex, its vibrations, and single points in four functionals, in PySCF (44 atoms): 22,165 s on 32 vCPUs (AMD EPYC).", "search for a reaction's path, with the learned potential OrbMol-v2 (44 atoms): 982 s on 32 vCPUs (Intel Xeon)."]}